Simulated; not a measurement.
{"material": "R-3m LaCuO₂(01-12) on F-43m GaSb(100)", "family": "junctions of semiconductors and insulators", "design": {"substrate": "GaSb", "film": "LaCuO2", "fit": 1}, "method": "One abrupt interface between two stoichiometric slabs in vacuum, at 0 K, with the film strained to the substrate. Indices are on the axes of each space group's standard setting. Each crystal was relaxed beforehand in r²SCAN+rVV10 in VASP. The learned potential PET-MAD ranked its faces and endings, and with D3 chose the arrangement, and but for magnetic metals and some other magnets set the film's thinning and inner displacements and each slab's far face, which DFT holds as they are. r²SCAN+rVV10 in our DFT code (PAW, 480 eV, dipole correction) relaxed up to 6 Å on each side of the interface, and the same atoms of each slab alone, for up to three pairs of endings. The values are those of the pair with the highest work of separation less the cost of its two cuts, which is the potential's less what the bare slabs gain in DFT. Band edges are those of the unstrained bulk crystals in HSE06, plus any spin–orbit shift from r²SCAN in VASP, lined up by the atoms' potentials in each slab's middle, and followed to the interface along any field there.", "check_against_measurements": {"summary": "The valence offsets were compared with published measurements on 103 pairs, whatever face was measured, and the conduction offsets on 40, many of them derived from measured gaps. They were 0.91 and 0.93 eV off (root mean square). Half of the valence offsets were within 0.38 eV, but 19 missed by over 1 eV, and the worst by 3.9 eV. Sorted afterwards, those with a face that is said to be made neutral by a partly filled plane, or with a warning of a field, did no better than predicting no change, and those with a gap of over 6 eV were about 1.2 eV off. The work and the dipole are unchecked. About a fifth of the library was added after this comparison: most of its magnets, ordered alloys and semimetals, every crystal of over 24 atoms, and those with Pr, Nd or a noble gas.", "properties": {"valence offset": {"bar": "missed, with a mean error in a change of 0.92 eV, against a bar of 0.35 and 1.76 for predicting no change", "least_change_taken_as_resolved": "0.95 eV"}, "conduction offset": {"bar": "missed, with a mean error in a change of 0.70 eV, against a bar of 0.35 and 1.42 for predicting no change", "least_change_taken_as_resolved": "0.95 eV"}}}, "known_limit": "Our DFT code often warns that a k-mesh, which is shifted off Γ, lacks the crystal's symmetry. For 107 bulk crystals with that warning, the HSE06 gaps were within 0.1 eV of VASP's. Its effect on the slabs is untested.", "warnings": ["Nothing tests how far the two crystals would react in time, or whether this interface could be grown. Other faces, endings or oxygen contents can give very different values."], "caution": "Some of these results are doubtful; see the notes after them.", "substrate": {"formula": "GaSb", "space_group": "F-43m", "lattice_lengths_A": [6.11, 6.11, 6.11], "face": "(100)", "cells_in_the_ending": 2, "outer_planes_before_relaxing": "Ga, Sb₂ at 1.5 Å", "on_the_relaxed_bare_face": "each element's outermost atom lies at a depth of 0.0 Å for Ga and 0.1 Å for Sb", "hse06_gap_eV": 0.61, "r2scan_rvv10_gap_without_spin_orbit_coupling_eV": 0.49, "spin_orbit_coupling_included": true, "bare_ionisation_energy_eV": 4.34, "bare_electron_affinity_eV": 3.73}, "film": {"formula": "LaCuO2", "space_group": "R-3m", "lattice_lengths_A": [3.832, 3.832, 16.906], "face": "(01-12)", "cells_in_the_ending": 1, "outer_planes_before_relaxing": "O, LaCu at 0.7 Å, O at 1.3 Å", "on_the_relaxed_bare_face": "each element's outermost atom lies at a depth of 0.0 Å for O, 0.6 Å for La and 0.6 Å for Cu", "note": "The lattice lengths are the unstrained crystal's, and the bare levels the strained film's.", "hse06_gap_eV": 3.82, "r2scan_rvv10_gap_without_spin_orbit_coupling_eV": 2.72, "spin_orbit_coupling_included": true, "bare_ionisation_energy_eV": 5.31, "bare_electron_affinity_eV": 1.49}, "fit": "5 cells of LaCuO₂(01-12) on 6 of GaSb(100), with [01-1-1] along [001], in 112.0 Å² and 216 atoms; the film is strained by +0.9% and −4.3% in the plane and +1.4% along its normal", "values": {"valence_offset_eV": -2.51, "conduction_offset_eV": 0.69, "work_of_separation_J_per_m2": 0.85, "shortest_distance_across_A": 1.93, "interface_dipole_eV": -1.54, "alignment": "straddling (type I), with the lower conduction edge in GaSb and the higher valence edge in GaSb"}, "standard_errors": {}, "definitions": {"valence_offset_eV": "The film's valence edge less the substrate's.", "conduction_offset_eV": "The film's conduction edge less the substrate's.", "work_of_separation_J_per_m2": "The energy to part the interface into two relaxed slabs, with the film still strained.", "shortest_distance_across_A": "The shortest distance between an atom of the substrate and one of the film.", "interface_dipole_eV": "How far joining raises the film's levels against the substrate's, from where a common vacuum level puts them."}, "search": ["the learned potential PET-MAD, with D3's dispersion, relaxed 32 placings of 2 pairs of endings, and has a work of separation of 0.88 J/m² for this one", "GaSb(100) is made neutral by a partly filled outer plane, and ends, before relaxing and in 2 cells of its face, in Ga, Sb₂ at 1.5 Å", "LaCuO₂ ends, before relaxing and in one cell of its face, in O, LaCu at 0.7 Å, O at 1.3 Å"], "other_endings": ["in the same DFT with GaSb ending in Sb, Ga₂ at 1.5 Å, which ranks 0.65 J/m² behind: valence offset −1.31 eV, conduction offset +1.89 eV, dipole −0.97 eV and work of separation 0.44 J/m², with a bare ionisation energy of 4.97 eV for GaSb and Cu–Sb nearest across (its joined cell's furthest atom, of Sb, moved 0.87 Å; less sure, for next to no gap in the joined cell and states deep in a bare slab's gap)"], "bonding": "shortest distance across 1.93 Å (O–Ga, the film's atom first); contacts within 1.17 times their covalent radii and 0.7 Å of both atoms' shortest: O–Ga 2.7 per nm² at 1.93–1.96 Å, La–Sb 5.4 per nm² at 3.41–3.78 Å", "structure": {"cell_A": [[4.32, 4.32, 0.0], [-12.961, 12.961, 0.0], [0.0, 0.0, 56.0]], "symbols": "Ga Sb Sb Ga Ga Sb Sb Ga Ga Sb Sb Ga Ga Sb Sb Ga Ga Sb Sb Ga Ga Sb Sb Ga Ga Sb Sb Ga Ga Sb Sb Ga Ga Sb Sb Ga Ga Sb Sb Ga Ga Sb Sb Ga Ga Sb Sb Ga Ga Sb Sb Ga Ga Sb Sb Ga Ga Sb Sb Ga Ga Sb Sb Ga Ga Sb Sb Ga Ga Sb Sb Ga Ga Sb Sb Ga Ga Sb Sb Ga Ga Sb Sb Ga Ga Sb Sb Ga Ga Sb Sb Ga Ga Sb Sb Ga O La Cu O O La Cu O O La Cu O O La Cu O O La Cu O O La Cu O O La Cu O O La Cu O O La Cu O O La Cu O O La Cu O O La Cu O O La Cu O O La Cu O O La Cu O O La Cu O O La Cu O O La Cu O O La Cu O O La Cu O O La Cu O O La Cu O O La Cu O O La Cu O O La Cu O O La Cu O O La Cu O O La Cu O O La Cu O O La Cu O", "substrate_atoms": 96, "positions_from_the_learned_potential_A": [[-4.31, 4.32, 7.56], [1.84, 4.32, 7.68], [-1.82, 4.32, 7.67], [-2.16, 6.48, 9.28], [2.16, 6.48, 9.28], [0.0, 2.15, 10.86], [-0.0, 6.49, 10.86], [-0.0, 0.0, 12.37], [-0.0, 4.32, 12.37], [2.16, 4.32, 13.9], [-2.16, 4.32, 13.9], [2.16, 2.16, 15.43], [2.16, 6.48, 15.43], [-0.0, 2.16, 16.96], [-0.0, 6.48, 16.96], [-4.32, 4.32, 18.48], [-0.0, 4.32, 18.48], [2.16, 4.32, 20.01], [-2.16, 4.32, 20.01], [2.16, 2.16, 21.54], [-2.16, 2.16, 21.54], [-0.0, 2.16, 23.07], [-0.0, 6.48, 23.07], [-4.32, 4.32, 24.59], [-0.0, 4.32, 24.59], [2.14, 4.33, 26.08], [-2.14, 4.32, 26.13], [-2.11, 6.46, 27.72], [2.1, 6.46, 27.63], [0.02, 1.74, 28.99], [0.06, 6.6, 29.38], [0.14, 4.06, 30.06], [-8.63, 8.64, 7.56], [-2.48, 8.64, 7.68], [-6.14, 8.64, 7.67], [-6.48, 10.8, 9.28], [-2.16, 10.8, 9.28], [-4.32, 6.47, 10.86], [-4.32, 10.81, 10.86], [-4.32, 4.32, 12.37], [-4.32, 8.64, 12.37], [-2.16, 8.64, 13.9], [-6.48, 8.64, 13.9], [-2.16, 6.48, 15.43], [-2.16, 10.8, 15.43], [-4.32, 6.48, 16.96], [-4.32, 10.8, 16.96], [-8.64, 8.64, 18.48], [-4.32, 8.64, 18.48], [-2.16, 8.64, 20.01], [-6.48, 8.64, 20.01], [-2.16, 6.48, 21.54], [-2.16, 10.8, 21.54], [-4.32, 6.48, 23.07], [-4.32, 10.8, 23.07], [-8.64, 8.64, 24.59], [-4.32, 8.64, 24.59], [-2.17, 8.61, 26.13], [-6.48, 8.69, 26.14], [-6.51, 10.86, 27.73], [-2.2, 10.81, 27.62], [-4.35, 6.12, 29.11], [-4.3, 11.07, 29.27], [-4.52, 8.57, 29.94], [-12.95, 12.96, 7.56], [-6.8, 12.96, 7.68], [-10.46, 12.96, 7.67], [2.16, 2.16, 9.28], [-6.48, 15.12, 9.28], [-8.64, 10.79, 10.86], [-8.64, 15.13, 10.86], [-8.64, 8.64, 12.37], [-8.64, 12.96, 12.37], [-6.48, 12.96, 13.9], [-10.8, 12.96, 13.9], [-6.48, 10.8, 15.43], [-6.48, 15.12, 15.43], [-8.64, 10.8, 16.96], [-8.64, 15.12, 16.96], [-0.0, 0.0, 18.48], [-8.64, 12.96, 18.48], [-6.48, 12.96, 20.01], [-10.8, 12.96, 20.01], [-6.48, 10.8, 21.54], [-6.48, 15.12, 21.54], [-8.64, 10.8, 23.07], [-8.64, 15.12, 23.07], [-0.0, 0.0, 24.59], [-8.64, 12.96, 24.59], [-6.51, 12.97, 26.12], [-10.77, 12.96, 26.08], [-10.74, 15.13, 27.6], [-6.51, 15.13, 27.63], [-8.74, 10.63, 29.24], [-8.61, 15.54, 29.23], [-9.11, 13.14, 30.02], [3.53, 4.16, 48.44], [-1.19, 2.04, 47.92], [2.35, 2.98, 47.81], [-1.45, 4.37, 47.27], [-1.24, 1.99, 45.56], [1.06, 1.69, 44.86], [1.91, 5.14, 44.85], [0.74, 3.97, 44.16], [0.96, 1.59, 42.43], [0.64, 3.87, 41.74], [-0.23, 0.42, 41.74], [0.32, 6.16, 41.05], [0.53, 3.75, 39.29], [2.8, 3.44, 38.61], [-0.66, 2.58, 38.61], [2.48, 5.73, 37.91], [2.73, 3.43, 36.15], [2.51, 5.74, 35.51], [1.61, 2.26, 35.38], [-2.22, 3.62, 34.7], [2.47, 5.54, 33.06], [0.34, 0.93, 32.33], [1.18, 4.39, 32.61], [-0.12, 3.39, 31.86], [0.94, 6.75, 48.44], [-3.78, 4.63, 47.92], [-0.24, 5.58, 47.81], [-4.04, 6.96, 47.27], [-3.83, 4.58, 45.56], [-1.54, 4.28, 44.86], [-0.68, 7.73, 44.85], [-1.86, 6.56, 44.16], [-1.64, 4.18, 42.43], [-1.95, 6.47, 41.74], [-2.82, 3.01, 41.74], [-2.27, 8.76, 41.05], [-2.07, 6.34, 39.29], [0.21, 6.04, 38.61], [-3.25, 5.17, 38.61], [-0.11, 8.32, 37.91], [0.17, 5.94, 36.13], [-0.17, 8.25, 35.52], [-1.01, 4.8, 35.38], [-4.82, 6.22, 34.82], [-0.36, 8.17, 33.11], [-2.52, 3.43, 32.31], [-1.55, 6.91, 32.63], [-2.69, 5.65, 32.12], [-1.65, 9.34, 48.44], [-6.37, 7.22, 47.92], [-2.84, 8.17, 47.81], [-6.64, 9.55, 47.27], [-6.42, 7.17, 45.56], [-4.13, 6.88, 44.86], [-3.27, 10.32, 44.85], [-4.45, 9.15, 44.16], [-4.23, 6.77, 42.43], [-4.54, 9.06, 41.74], [-5.41, 5.6, 41.74], [-4.86, 11.35, 41.05], [-4.66, 8.93, 39.29], [-2.38, 8.63, 38.61], [-5.84, 7.76, 38.61], [-2.7, 10.92, 37.91], [-2.45, 8.56, 36.18], [-2.79, 10.85, 35.51], [-3.62, 7.39, 35.48], [-7.38, 8.78, 34.72], [-2.89, 10.7, 33.11], [-4.89, 6.11, 32.46], [-4.13, 9.54, 32.52], [-5.31, 8.42, 31.67], [-4.25, 11.94, 48.44], [-8.97, 9.81, 47.92], [-5.43, 10.76, 47.81], [-9.23, 12.14, 47.27], [-9.01, 9.76, 45.56], [-6.72, 9.47, 44.86], [-5.87, 12.91, 44.85], [-7.04, 11.74, 44.16], [-6.82, 9.36, 42.43], [-7.14, 11.65, 41.74], [-8.0, 8.19, 41.74], [-7.46, 13.94, 41.05], [-7.25, 11.53, 39.29], [-4.97, 11.22, 38.61], [-8.43, 10.36, 38.61], [-5.3, 13.51, 37.91], [-5.08, 11.17, 36.16], [-5.3, 13.49, 35.52], [-6.22, 10.0, 35.38], [-10.05, 11.41, 34.7], [-5.53, 13.19, 33.14], [-7.66, 8.62, 32.3], [-6.81, 11.98, 32.85], [-8.06, 10.82, 32.41], [-6.84, 14.53, 48.44], [-11.56, 12.4, 47.92], [-8.02, 13.35, 47.81], [1.14, 1.78, 47.27], [-11.61, 12.36, 45.56], [-9.31, 12.06, 44.86], [-8.46, 15.51, 44.85], [-9.63, 14.33, 44.16], [-9.41, 11.96, 42.43], [-9.73, 14.24, 41.74], [-10.59, 10.79, 41.74], [2.91, 3.57, 41.05], [-9.84, 14.12, 39.29], [-7.57, 13.81, 38.61], [-11.02, 12.95, 38.61], [-7.89, 16.1, 37.91], [-7.65, 13.74, 36.13], [-7.96, 16.04, 35.5], [-8.82, 12.58, 35.36], [0.47, 1.06, 34.68], [-8.21, 15.96, 33.07], [-10.3, 11.02, 32.34], [-9.28, 14.65, 32.42], [-10.27, 13.33, 31.56]], "relaxed_positions_A": [[-4.31, 4.32, 7.56], [1.84, 4.32, 7.68], [-1.82, 4.32, 7.67], [-2.16, 6.48, 9.28], [2.16, 6.48, 9.28], [0.0, 2.15, 10.86], [-0.0, 6.49, 10.86], [0.0, 0.0, 12.37], [0.0, 4.32, 12.37], [2.16, 4.32, 13.9], [-2.16, 4.32, 13.9], [2.16, 2.16, 15.43], [2.16, 6.48, 15.43], [0.0, 2.16, 16.96], [0.0, 6.48, 16.96], [-4.32, 4.32, 18.48], [0.0, 4.32, 18.48], [2.16, 4.32, 20.01], [-2.16, 4.32, 20.01], [2.16, 2.16, 21.54], [-2.16, 2.16, 21.54], [0.0, 2.16, 23.07], [0.0, 6.48, 23.07], [-4.32, 4.32, 24.59], [0.0, 4.32, 24.59], [2.14, 4.33, 26.09], [-2.14, 4.32, 26.13], [-2.11, 6.46, 27.71], [2.07, 6.47, 27.63], [0.01, 1.73, 28.98], [0.04, 6.58, 29.41], [0.15, 4.04, 30.04], [-8.63, 8.64, 7.56], [-2.48, 8.64, 7.68], [-6.14, 8.64, 7.67], [-6.48, 10.8, 9.28], [-2.16, 10.8, 9.28], [-4.32, 6.47, 10.86], [-4.32, 10.81, 10.86], [-4.32, 4.32, 12.37], [-4.32, 8.64, 12.37], [-2.16, 8.64, 13.9], [-6.48, 8.64, 13.9], [-2.16, 6.48, 15.43], [-2.16, 10.8, 15.43], [-4.32, 6.48, 16.96], [-4.32, 10.8, 16.96], [-8.64, 8.64, 18.48], [-4.32, 8.64, 18.48], [-2.16, 8.64, 20.01], [-6.48, 8.64, 20.01], [-2.16, 6.48, 21.54], [-2.16, 10.8, 21.54], [-4.32, 6.48, 23.07], [-4.32, 10.8, 23.07], [-8.64, 8.64, 24.59], [-4.32, 8.64, 24.59], [-2.17, 8.62, 26.13], [-6.48, 8.7, 26.14], [-6.51, 10.86, 27.73], [-2.21, 10.82, 27.6], [-4.35, 6.12, 29.1], [-4.29, 11.05, 29.3], [-4.52, 8.56, 29.92], [-12.95, 12.96, 7.56], [-6.8, 12.96, 7.68], [-10.46, 12.96, 7.67], [2.16, 2.16, 9.28], [-6.48, 15.12, 9.28], [-8.64, 10.79, 10.86], [-8.64, 15.13, 10.86], [-8.64, 8.64, 12.37], [-8.64, 12.96, 12.37], [-6.48, 12.96, 13.9], [-10.8, 12.96, 13.9], [-6.48, 10.8, 15.43], [-6.48, 15.12, 15.43], [-8.64, 10.8, 16.96], [-8.64, 15.12, 16.96], [0.0, 0.0, 18.48], [-8.64, 12.96, 18.48], [-6.48, 12.96, 20.01], [-10.8, 12.96, 20.01], [-6.48, 10.8, 21.54], [-6.48, 15.12, 21.54], [-8.64, 10.8, 23.07], [-8.64, 15.12, 23.07], [0.0, 0.0, 24.59], [-8.64, 12.96, 24.59], [-6.5, 12.97, 26.13], [-10.77, 12.96, 26.09], [-10.73, 15.13, 27.59], [-6.52, 15.13, 27.63], [-8.74, 10.6, 29.24], [-8.61, 15.5, 29.29], [-9.11, 13.09, 30.04], [3.57, 4.21, 48.47], [-1.15, 2.09, 47.95], [2.39, 3.04, 47.84], [-1.41, 4.42, 47.3], [-1.2, 2.04, 45.58], [1.1, 1.74, 44.89], [1.95, 5.19, 44.88], [0.78, 4.02, 44.19], [1.0, 1.64, 42.45], [0.68, 3.93, 41.77], [-0.19, 0.47, 41.77], [0.36, 6.22, 41.07], [0.57, 3.8, 39.32], [2.84, 3.5, 38.63], [-0.62, 2.63, 38.63], [2.52, 5.78, 37.94], [2.72, 3.44, 36.18], [2.51, 5.74, 35.51], [1.6, 2.27, 35.4], [-2.21, 3.64, 34.72], [2.44, 5.52, 33.07], [0.33, 0.92, 32.32], [1.16, 4.38, 32.57], [-0.14, 3.38, 31.86], [0.98, 6.8, 48.47], [-3.74, 4.68, 47.95], [-0.2, 5.63, 47.84], [-4.0, 7.01, 47.3], [-3.79, 4.63, 45.58], [-1.5, 4.34, 44.89], [-0.64, 7.78, 44.88], [-1.82, 6.61, 44.19], [-1.6, 4.23, 42.45], [-1.91, 6.52, 41.77], [-2.78, 3.06, 41.77], [-2.23, 8.81, 41.07], [-2.03, 6.39, 39.32], [0.25, 6.09, 38.63], [-3.21, 5.22, 38.63], [-0.07, 8.38, 37.94], [0.18, 5.96, 36.15], [-0.15, 8.28, 35.52], [-1.0, 4.82, 35.39], [-4.8, 6.25, 34.85], [-0.38, 8.2, 33.12], [-2.52, 3.43, 32.31], [-1.53, 6.92, 32.64], [-2.66, 5.65, 32.14], [-1.61, 9.4, 48.47], [-6.33, 7.27, 47.95], [-2.8, 8.22, 47.84], [-6.6, 9.6, 47.3], [-6.38, 7.22, 45.58], [-4.09, 6.93, 44.89], [-3.24, 10.37, 44.88], [-4.41, 9.2, 44.19], [-4.19, 6.82, 42.45], [-4.5, 9.11, 41.77], [-5.37, 5.65, 41.77], [-4.82, 11.4, 41.07], [-4.62, 8.98, 39.32], [-2.34, 8.68, 38.63], [-5.8, 7.81, 38.63], [-2.66, 10.97, 37.94], [-2.44, 8.57, 36.2], [-2.79, 10.86, 35.5], [-3.61, 7.42, 35.51], [-7.36, 8.79, 34.72], [-2.88, 10.7, 33.1], [-4.87, 6.15, 32.47], [-4.12, 9.57, 32.47], [-5.32, 8.45, 31.67], [-4.21, 11.99, 48.47], [-8.93, 9.86, 47.95], [-5.39, 10.81, 47.84], [-9.19, 12.2, 47.3], [-8.97, 9.82, 45.58], [-6.68, 9.52, 44.89], [-5.83, 12.97, 44.88], [-7.0, 11.79, 44.19], [-6.78, 9.42, 42.45], [-7.1, 11.7, 41.77], [-7.96, 8.25, 41.77], [-7.42, 13.99, 41.07], [-7.21, 11.58, 39.32], [-4.94, 11.27, 38.63], [-8.39, 10.41, 38.63], [-5.26, 13.56, 37.94], [-5.08, 11.18, 36.18], [-5.29, 13.52, 35.53], [-6.22, 10.02, 35.4], [-10.05, 11.43, 34.72], [-5.55, 13.18, 33.15], [-7.66, 8.63, 32.29], [-6.84, 12.0, 32.85], [-8.09, 10.84, 32.46], [-6.8, 14.58, 48.47], [-11.52, 12.46, 47.95], [-7.98, 13.4, 47.84], [1.18, 1.83, 47.3], [-11.57, 12.41, 45.58], [-9.27, 12.11, 44.89], [-8.42, 15.56, 44.88], [-9.59, 14.39, 44.19], [-9.37, 12.01, 42.45], [-9.69, 14.3, 41.77], [-10.55, 10.84, 41.77], [2.95, 3.62, 41.07], [-9.8, 14.17, 39.32], [-7.53, 13.86, 38.63], [-10.98, 13.0, 38.63], [-7.85, 16.15, 37.94], [-7.65, 13.74, 36.15], [-7.96, 16.04, 35.5], [-8.82, 12.59, 35.39], [0.48, 1.08, 34.69], [-8.24, 15.94, 33.1], [-10.33, 11.01, 32.33], [-9.32, 14.66, 32.4], [-10.3, 13.34, 31.57]], "largest_force_eV_per_A": 0.012}, "notes_on_the_results": {"warnings": ["GaSb's bare levels, and so the dipole, are those of its partly filled plane, and may be far from a real surface's. So may the line-up, where the crystals hardly bond.", "Alone, the slab of GaSb has rearranged, moving an atom of Ga by 1.3 Å. Its bare levels are that slab's, and the work is measured against it."]}, "run_times": ["structure search with the learned potential PET-MAD and D3 (216 atoms): 490 s on 16 vCPUs (AMD EPYC).", "r²SCAN+rVV10 potentials and edges of a bulk crystal in our DFT code, 2 runs (2 to 4 atoms): 4 to 9 s each on 16 vCPUs (AMD EPYC, Intel Xeon).", "HSE06 band edges of a bulk crystal in our DFT code, 2 runs (2 to 4 atoms): 7 to 8 s each on 16 vCPUs (AMD EPYC).", "r²SCAN+rVV10 relaxation of a slab in our DFT code, 2 runs (216 atoms): 1,047 to 2,124 s each on 60 vCPUs (Intel Xeon).", "r²SCAN+rVV10 single point of a slab in our DFT code, 2 runs (216 atoms): 272 to 375 s each on 60 vCPUs (AMD EPYC, Intel Xeon).", "r²SCAN+rVV10 relaxation of a slab in our DFT code, 3 runs (96 to 120 atoms): 207 to 766 s each on 16 vCPUs (AMD EPYC).", "r²SCAN+rVV10 single point of a slab in our DFT code, 3 runs (96 to 120 atoms): 102 to 131 s each on 16 vCPUs (AMD EPYC)."]}